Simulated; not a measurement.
{"series": "Ca in amorphous films", "what_changes": "the film", "about": "These values are gathered from the members' own records, and the series may have further members that aren't given here. A pair of members is compared in the methods that have both. The methods disagree on it if two put it in opposite orders, each by more than any stated margin, and it's otherwise too close to tell if one is within that margin. Signs are counted likewise. A percentage is null where the mean size is within the margin. Agreement between methods doesn't show that they're right.", "quantities": [{"quantity": "the energy of solution from its own crystal, at the stablest charge with the Fermi level at mid-gap, in eV", "methods_and_checks": ["Plane-wave PAW DFT, at Γ, as means over one to four periodic amorphous cells. The cells were quenched by a learned potential, or built by bond switching with an assumed chemistry and annealed by one, and then relaxed by DFT. r²SCAN found the structures. The other methods are single points at its lowest sites and its one or two highest tops, and may themselves prefer others. DD-PBE0 is PBE0 with 1/ε∞ of exact exchange. The guest is one added atom, and a charge is the whole cell's. No energy of solution was checked against a measurement. Mid-gap is at another absolute energy in each film. A missed site leaves an energy too high, most often for a metal that reacts with the film."], "members": [{"member": "amorphous AlN", "note": "Its charge is +2. r²SCAN's cells give 0.16, -0.77 and 0.15.", "PBEsol": -0.65}, {"member": "amorphous Al₂O₃", "note": "Its charge is +2. r²SCAN's cells give -3.74, -3.79, -3.72 and -4.38.", "r²SCAN": -3.91, "r²SCAN+rVV10": -4.19, "PBEsol": -4.16}, {"member": "amorphous Al₂SiO₅", "note": "Its charge is +2. r²SCAN's cells give -3.90 and -3.89.", "r²SCAN": -3.9, "r²SCAN+rVV10": -4.16, "PBEsol": -3.94}, {"member": "amorphous Al₃O₃N", "note": "Its charge is +2. r²SCAN's cells give -1.49 and -2.18. Some have doubts on their site or state.", "r²SCAN": -1.84, "r²SCAN+rVV10": -2.1, "PBEsol": -2.2}, {"member": "amorphous As₂Se₃", "note": "Its charge is 0. r²SCAN's cells give -3.55 and -3.91. No lower charge than the stablest was tried. Some have doubts on their site or state.", "r²SCAN": -3.73, "r²SCAN+rVV10": -3.89, "PBEsol": -3.7}, {"member": "amorphous CaMgSi₂O₆", "note": "Its charge is +2. r²SCAN's cells give -4.37 and -3.89.", "r²SCAN": -4.13, "r²SCAN+rVV10": -4.41, "PBEsol": -3.97}, {"member": "amorphous Ga₂O₃", "r²SCAN+rVV10": -6.1, "PBEsol": -5.72}, {"member": "amorphous GeO₂", "r²SCAN+rVV10": -5.69, "PBEsol": -5.35}, {"member": "amorphous GeSe", "note": "Its charge is 0. r²SCAN's cells give -3.71 and -3.36. No lower charge than the stablest was tried.", "r²SCAN": -3.53, "r²SCAN+rVV10": -3.71, "PBEsol": -3.43}, {"member": "amorphous GeSe₂", "note": "Its charge is 0. r²SCAN's cells give -4.36, -3.77 and -4.04. No lower charge than the stablest was tried. Some have doubts on their site or state.", "r²SCAN": -4.05, "r²SCAN+rVV10": -4.2, "PBEsol": -3.96}, {"member": "amorphous GeS₂", "note": "Its charge is 0. r²SCAN's cells give -4.24 and -4.74. No lower charge than the stablest was tried. Some have doubts on their site or state.", "r²SCAN": -4.49, "r²SCAN+rVV10": -4.62, "PBEsol": -4.23}, {"member": "amorphous Ge₂As₃Se₅", "note": "Its charge is 0. r²SCAN's cells give -3.41 and -3.67. No lower charge than the stablest was tried. Some have doubts on their site or state.", "r²SCAN": -3.54, "r²SCAN+rVV10": -3.69, "PBEsol": -3.3}, {"member": "amorphous HfAl₂O₅", "note": "Its charge is +2. r²SCAN's cells give -3.71 and -3.58. Some have doubts on their site or state.", "r²SCAN": -3.64, "r²SCAN+rVV10": -3.91, "PBEsol": -3.56}, {"member": "amorphous HfO₂", "note": "Its charge is +2. r²SCAN's cells give -2.88, -4.92, -3.98 and -4.88. Some have doubts on their site or state.", "r²SCAN": -4.16, "r²SCAN+rVV10": -4.43, "PBEsol": -4.12}, {"member": "amorphous HfSiO₄", "note": "Some have doubts on their site or state.", "r²SCAN": -4.8, "r²SCAN+rVV10": -5.01, "PBEsol": -4.46}, {"member": "amorphous Hf₂Si₂O₅N₂", "note": "Its charge is +2. r²SCAN's cells give -3.33 and -3.01.", "r²SCAN": -3.17, "r²SCAN+rVV10": -3.45, "PBEsol": -3.16}, {"member": "amorphous InGaZnO₄", "note": "Its charge is +2. r²SCAN's cells give -6.09, -6.42 and -6.26. Some have doubts on their site or state.", "r²SCAN": -6.26, "r²SCAN+rVV10": -6.52, "PBEsol": -6.23}, {"member": "amorphous In₂O₃", "r²SCAN": -5.66, "r²SCAN+rVV10": -5.93, "PBEsol": -5.8}, {"member": "amorphous LaAlO₃", "note": "Its charge is +2. r²SCAN's cells give -3.37 and -3.83. Some have doubts on their site or state.", "r²SCAN": -3.6, "r²SCAN+rVV10": -3.89, "PBEsol": -3.57}, {"member": "amorphous La₂Hf₂O₇", "note": "Its charge is +2. r²SCAN's cells give -3.10 and -3.61.", "r²SCAN": -3.36, "r²SCAN+rVV10": -3.66, "PBEsol": -3.24}, {"member": "amorphous La₂O₃", "note": "Its charge is +2. r²SCAN's cells give -3.69 and -3.42. Some have doubts on their site or state. Cell 2 partly crystallised and is left out, though other metals' means in this film may include it.", "r²SCAN": -3.56, "r²SCAN+rVV10": -3.86, "PBEsol": -3.45}, {"member": "amorphous La₂Si₂O₇", "note": "Its charge is +2. r²SCAN's cells give -5.10 and -3.74. Some have doubts on their site or state.", "r²SCAN": -4.42, "r²SCAN+rVV10": -4.72, "PBEsol": -4.2}, {"member": "amorphous MgAl₂O₄", "note": "Its charge is +2. r²SCAN's cells give -2.71 and -3.53.", "r²SCAN": -3.12, "r²SCAN+rVV10": -3.4, "PBEsol": -3.4}, {"member": "amorphous MgSiO₃", "r²SCAN": -4.5, "r²SCAN+rVV10": -4.74, "PBEsol": -4.42}, {"member": "amorphous Na₂Si₂O₅", "note": "Its charge is +2. r²SCAN's cells give -3.91 and -4.03.", "r²SCAN": -3.97, "r²SCAN+rVV10": -4.22}, {"member": "amorphous Nb₂O₅", "r²SCAN": -6.92, "r²SCAN+rVV10": -7.11, "PBEsol": -6.4}, {"member": "amorphous Sc₂O₃", "note": "Its charge is +2. r²SCAN's cells give -3.84 and -4.06. Some have doubts on their site or state.", "r²SCAN": -3.95, "r²SCAN+rVV10": -4.18, "PBEsol": -3.77}, {"member": "amorphous SiBCN with 8% H", "note": "Its charge is 0. r²SCAN's cells give -3.66, -3.87 and -3.29. No lower charge than the stablest was tried. Some have doubts on their site or state.", "r²SCAN": -3.61, "r²SCAN+rVV10": -3.75, "PBEsol": -3.35}, {"member": "amorphous SiOCN with 11% H", "note": "No lower charge than the stablest was tried.", "r²SCAN": -2.01, "r²SCAN+rVV10": -2.17, "PBEsol": -1.65}, {"member": "amorphous SiO₂", "note": "Its charge is +2. r²SCAN's cells give -1.95, -2.02, -1.78 and -2.00.", "r²SCAN+rVV10": -2.2, "PBEsol": -1.8}, {"member": "amorphous SiO₂ of low density", "note": "Its charge is +2. r²SCAN's cells give -1.68 and -1.63.", "r²SCAN": -1.66, "r²SCAN+rVV10": -1.88, "PBEsol": -1.55}, {"member": "amorphous SiO₂ of ordinary density, built by bond switching", "r²SCAN": -1.91, "r²SCAN+rVV10": -2.17, "PBEsol": -1.78}, {"member": "amorphous SiOₓ with x = 1.5", "note": "Its charge is +1. r²SCAN's cells give -0.61 and -0.27. Some have doubts on their site or state."}, {"member": "amorphous SiOₓ with x = 1.75", "note": "Its charge is 0. r²SCAN's cells give -0.91 and -0.51. No lower charge than the stablest was tried.", "r²SCAN": -0.71, "r²SCAN+rVV10": -0.89, "PBEsol": -0.69}, {"member": "amorphous Si₂N₂O", "note": "Its charge is 0. r²SCAN's cells give -1.55, -3.19 and -2.71. No lower charge than the stablest was tried. Some have doubts on their site or state.", "r²SCAN": -2.48, "r²SCAN+rVV10": -2.7, "PBEsol": -2.45}, {"member": "amorphous Si₃N₄", "note": "Its charge is 0. r²SCAN's cells give -1.77, -1.42, -2.46 and -2.51. No lower charge than the stablest was tried. Some have doubts on their site or state.", "r²SCAN": -2.04, "r²SCAN+rVV10": -2.25, "PBEsol": -2.02}, {"member": "amorphous Si₄O₅N₂", "note": "Its charge is 0. r²SCAN's cells give -2.04 and -2.43. No lower charge than the stablest was tried.", "r²SCAN": -2.23, "r²SCAN+rVV10": -2.42, "PBEsol": -2.16}, {"member": "amorphous SnO₂", "r²SCAN": -7.27, "r²SCAN+rVV10": -7.53, "PBEsol": -7.19}, {"member": "amorphous SrTiO₃", "note": "Its charge is +2. r²SCAN's cells give -4.47 and -3.69.", "r²SCAN": -4.08, "r²SCAN+rVV10": -4.27}, {"member": "amorphous Ta₂O₅", "note": "Its charge is +2. r²SCAN's cells give -6.10, -6.23 and -5.94.", "r²SCAN": -6.09, "r²SCAN+rVV10": -6.31, "PBEsol": -5.71}, {"member": "amorphous Ta₃N₅", "r²SCAN": -5.03, "r²SCAN+rVV10": -5.31, "PBEsol": -5.04}, {"member": "amorphous TeO₂", "note": "Its charge is +2. r²SCAN's cells give -4.87 and -5.24.", "r²SCAN": -5.05, "r²SCAN+rVV10": -5.26, "PBEsol": -5.29}, {"member": "amorphous TiO₂", "r²SCAN": -7.18, "r²SCAN+rVV10": -7.39, "PBEsol": -6.83}, {"member": "amorphous TiSi₂O₆", "note": "Its charge is +2. r²SCAN's cells give -5.24 and -5.23. Some have doubts on their site or state.", "r²SCAN": -5.23, "r²SCAN+rVV10": -5.39, "PBEsol": -4.79}, {"member": "amorphous WO₃", "note": "Some have doubts on their site or state.", "r²SCAN": -8.33, "r²SCAN+rVV10": -8.3, "PBEsol": -7.81}, {"member": "amorphous Y₂O₃", "note": "Some have doubts on their site or state. Cell 1 partly crystallised and is left out, though other metals' means in this film may include it.", "r²SCAN+rVV10": -3.1, "PBEsol": -3.1}, {"member": "amorphous Y₂Si₂O₇", "note": "Some have doubts on their site or state.", "r²SCAN": -4.71, "r²SCAN+rVV10": -4.99, "PBEsol": -4.53}, {"member": "amorphous ZnSnO₃", "note": "Its charge is +2. r²SCAN's cells give -5.87 and -6.57.", "r²SCAN": -6.22, "r²SCAN+rVV10": -6.48, "PBEsol": -6.31}, {"member": "amorphous Zn₂SiO₄", "r²SCAN": -5.96, "r²SCAN+rVV10": -6.21, "PBEsol": -5.93}, {"member": "amorphous ZrO₂", "note": "Its charge is +2. r²SCAN's cells give -4.18, -5.48 and -4.70.", "r²SCAN": -4.79, "r²SCAN+rVV10": -5.03, "PBEsol": -4.63}, {"member": "amorphous ZrSiO₄", "r²SCAN": -5.09, "r²SCAN+rVV10": -5.29, "PBEsol": -4.85}, {"member": "amorphous Zr₂Al₂O₇", "note": "Its charge is +2. r²SCAN's cells give -3.80 and -4.03.", "r²SCAN": -3.92, "r²SCAN+rVV10": -4.15, "PBEsol": -3.98}, {"member": "amorphous silicon oxycarbide with 9% C and no H", "note": "Its charge is +2. r²SCAN's cells give -2.20, -1.63 and -2.13.", "r²SCAN": -1.99, "r²SCAN+rVV10": -2.19, "PBEsol": -1.99}, {"member": "amorphous sp²-bonded BN", "note": "Its charge is 0. r²SCAN's cells give -2.80, -2.81 and -2.59. No lower charge than the stablest was tried. Some have doubts on their site or state.", "r²SCAN": -2.73, "r²SCAN+rVV10": -2.91, "PBEsol": -2.84}, {"member": "borophosphosilicate glass with three B and two P to 14 Si", "note": "Its charge is +2. r²SCAN's cells give -3.10 and -2.84.", "r²SCAN": -2.97, "r²SCAN+rVV10": -3.21, "PBEsol": -2.75}, {"member": "borosilicate glass with four B to 15 Si", "note": "Its charge is +2. r²SCAN's cells give -1.34 and -1.90.", "r²SCAN": -1.62, "r²SCAN+rVV10": -1.86, "PBEsol": -1.43}, {"member": "densified amorphous SiO₂", "note": "Its charge is +2. r²SCAN's cells give -2.35 and -2.53.", "r²SCAN": -2.44, "r²SCAN+rVV10": -2.71, "PBEsol": -2.37}, {"member": "fluorosilicate glass (SiOF) with 7% F", "note": "Its charge is +2. r²SCAN's cells give -1.98, -2.02 and -1.87.", "r²SCAN": -1.95, "r²SCAN+rVV10": -2.19, "PBEsol": -1.76}, {"member": "hydrogenated amorphous carbon (a-C:H) with 36% H", "note": "Its charge is 0. r²SCAN's cells give -0.02 and 0.27. No lower charge than the stablest was tried. Some have doubts on their site or state.", "r²SCAN": 0.12, "r²SCAN+rVV10": -0.07, "PBEsol": 0.14}, {"member": "hydrogenated amorphous silicon carbide (SiC:H) with 42% H", "note": "Its charge is 0. r²SCAN's cells give 0.28, -0.15 and -0.41. No lower charge than the stablest was tried. Some have doubts on their site or state.", "r²SCAN": -0.09, "r²SCAN+rVV10": -0.26, "PBEsol": 0.05}, {"member": "hydrogenated amorphous silicon carbonitride (SiCN:H) with 21% H", "note": "Its charge is 0. r²SCAN's cells give -3.63 and -3.40. No lower charge than the stablest was tried. Some have doubts on their site or state.", "r²SCAN": -3.51, "r²SCAN+rVV10": -3.61, "PBEsol": -2.83}, {"member": "hydrogenated amorphous silicon carbonitride (SiCN:H) with 39% H", "note": "Its charge is 0. r²SCAN's cells give -0.54, -0.78, -0.65 and -0.95. No lower charge than the stablest was tried.", "r²SCAN": -0.73, "r²SCAN+rVV10": -0.87, "PBEsol": -0.58}, {"member": "hydrogenated amorphous silicon nitride (SiN:H) with 20% H", "note": "Its charge is 0. r²SCAN's cells give -2.50, -1.97, -2.63 and -2.42. No lower charge than the stablest was tried. Some have doubts on their site or state.", "r²SCAN": -2.38, "r²SCAN+rVV10": -2.57, "PBEsol": -2.14}, {"member": "hydrogenated amorphous silicon, with 10% H", "note": "Its charge is 0. r²SCAN's cells give -1.90, -0.94 and -2.09. No lower charge than the stablest was tried. Some have doubts on their site or state.", "r²SCAN": -1.64, "r²SCAN+rVV10": -1.83, "PBEsol": -1.65}, {"member": "organosilicate glass (SiCOH) with CH₂ as a quarter of its bridges", "note": "Its charge is +2. r²SCAN's cells give -0.86, -0.18 and -1.00.", "r²SCAN": -0.68, "r²SCAN+rVV10": -0.96, "PBEsol": -0.66}, {"member": "organosilicate glass (SiCOH) with one methyl group to each Si", "note": "Its charge is +2. r²SCAN's cells give -1.29, -0.25 and -0.57.", "r²SCAN": -0.7, "r²SCAN+rVV10": -0.97, "PBEsol": -0.67}, {"member": "organosilicate glass (SiCOH) with one methyl group to three Si", "r²SCAN": -1.32, "r²SCAN+rVV10": -1.58, "PBEsol": -1.23}, {"member": "phosphosilicate glass with one P to eight Si", "note": "Its charge is 0. r²SCAN's cells give -3.06, -1.87 and -3.94. No lower charge than the stablest was tried.", "r²SCAN": -2.96, "r²SCAN+rVV10": -3.12, "PBEsol": -2.8}, {"member": "silicon-rich hydrogenated amorphous silicon nitride (SiN:H) with 13% H", "note": "Its charge is 0. r²SCAN's cells give -1.09 and -1.14. No lower charge than the stablest was tried.", "r²SCAN": -1.12, "r²SCAN+rVV10": -1.31, "PBEsol": -1.1}]}, {"quantity": "the energy of solution from the free atom, at the stablest charge with the Fermi level at mid-gap, in eV", "methods_and_checks": ["Plane-wave PAW DFT, at Γ, as means over one to four periodic amorphous cells. The cells were quenched by a learned potential, or built by bond switching with an assumed chemistry and annealed by one, and then relaxed by DFT. r²SCAN found the structures. The other methods are single points at its lowest sites and its one or two highest tops, and may themselves prefer others. DD-PBE0 is PBE0 with 1/ε∞ of exact exchange. The guest is one added atom, and a charge is the whole cell's. No energy of solution was checked against a measurement. Mid-gap is at another absolute energy in each film. A missed site leaves an energy too high, most often for a metal that reacts with the film."], "members": [{"member": "amorphous AlN", "r²SCAN": -2.26, "r²SCAN+rVV10": -2.64, "PBEsol": -2.76, "HSE06": -2.28}, {"member": "amorphous Al₂O₃", "note": "Its charge is +2. r²SCAN's cells give -5.84, -5.89, -5.82 and -6.49.", "r²SCAN": -6.01, "r²SCAN+rVV10": -6.43, "PBEsol": -6.26, "HSE06": -6.09}, {"member": "amorphous Al₂SiO₅", "note": "Its charge is +2. r²SCAN's cells give -6.01 and -5.99.", "r²SCAN": -6.0, "r²SCAN+rVV10": -6.4, "PBEsol": -6.05, "HSE06": -6.02}, {"member": "amorphous Al₃O₃N", "note": "Its charge is +2. r²SCAN's cells give -3.60 and -4.28. Some have doubts on their site or state.", "r²SCAN": -3.94, "r²SCAN+rVV10": -4.34, "PBEsol": -4.31, "HSE06": -3.93}, {"member": "amorphous As₂Se₃", "note": "Its charge is 0. r²SCAN's cells give -5.66 and -6.02. No lower charge than the stablest was tried. Some have doubts on their site or state.", "r²SCAN": -5.84, "r²SCAN+rVV10": -6.12, "PBEsol": -5.81, "HSE06": -5.28}, {"member": "amorphous CaMgSi₂O₆", "note": "Its charge is +2. r²SCAN's cells give -6.47 and -6.00.", "r²SCAN": -6.23, "r²SCAN+rVV10": -6.65, "PBEsol": -6.07, "HSE06": -6.14}, {"member": "amorphous Ga₂O₃", "r²SCAN": -7.94, "r²SCAN+rVV10": -8.34, "PBEsol": -7.83, "HSE06": -7.79}, {"member": "amorphous GeO₂", "r²SCAN+rVV10": -7.93, "PBEsol": -7.46, "HSE06": -7.5}, {"member": "amorphous GeSe", "note": "Its charge is 0. r²SCAN's cells give -5.81 and -5.46. No lower charge than the stablest was tried.", "r²SCAN": -5.64, "r²SCAN+rVV10": -5.94, "HSE06": -5.19}, {"member": "amorphous GeSe₂", "note": "Its charge is 0. r²SCAN's cells give -6.46, -5.87 and -6.15. No lower charge than the stablest was tried. Some have doubts on their site or state.", "r²SCAN": -6.16, "r²SCAN+rVV10": -6.44, "PBEsol": -6.06, "HSE06": -5.68}, {"member": "amorphous GeS₂", "note": "Its charge is 0. r²SCAN's cells give -6.34 and -6.85. No lower charge than the stablest was tried. Some have doubts on their site or state.", "r²SCAN": -6.6, "r²SCAN+rVV10": -6.85, "PBEsol": -6.34, "HSE06": -6.04}, {"member": "amorphous Ge₂As₃Se₅", "note": "Its charge is 0. r²SCAN's cells give -5.52 and -5.77. No lower charge than the stablest was tried. Some have doubts on their site or state.", "r²SCAN": -5.64, "r²SCAN+rVV10": -5.93, "PBEsol": -5.41}, {"member": "amorphous HfAl₂O₅", "note": "Its charge is +2. r²SCAN's cells give -5.82 and -5.68. Some have doubts on their site or state.", "r²SCAN": -5.75, "r²SCAN+rVV10": -6.14, "PBEsol": -5.67, "HSE06": -5.58}, {"member": "amorphous HfO₂", "note": "Some have doubts on their site or state.", "r²SCAN": -6.27, "r²SCAN+rVV10": -6.67, "PBEsol": -6.22, "HSE06": -6.06}, {"member": "amorphous HfSiO₄", "note": "Some have doubts on their site or state.", "r²SCAN": -6.9, "r²SCAN+rVV10": -7.25, "PBEsol": -6.57, "HSE06": -6.73}, {"member": "amorphous Hf₂Si₂O₅N₂", "note": "Its charge is +2. r²SCAN's cells give -5.44 and -5.11.", "r²SCAN": -5.27, "r²SCAN+rVV10": -5.68, "PBEsol": -5.26, "HSE06": -4.97}, {"member": "amorphous InGaZnO₄", "note": "Some have doubts on their site or state.", "r²SCAN": -8.36, "r²SCAN+rVV10": -8.75, "PBEsol": -8.34, "HSE06": -8.35}, {"member": "amorphous In₂O₃", "note": "Its charge is +2. r²SCAN's cells give -7.03 and -8.50.", "r²SCAN": -7.77, "r²SCAN+rVV10": -8.17, "PBEsol": -7.9, "HSE06": -7.75}, {"member": "amorphous LaAlO₃", "note": "Its charge is +2. r²SCAN's cells give -5.48 and -5.93. Some have doubts on their site or state.", "r²SCAN": -5.7, "r²SCAN+rVV10": -6.12, "PBEsol": -5.67, "HSE06": -5.44}, {"member": "amorphous La₂Hf₂O₇", "note": "Its charge is +2. r²SCAN's cells give -5.21 and -5.71.", "r²SCAN": -5.46, "r²SCAN+rVV10": -5.9, "PBEsol": -5.35, "HSE06": -5.22}, {"member": "amorphous La₂O₃", "note": "Some have doubts on their site or state. Cell 2 partly crystallised and is left out, though other metals' means in this film may include it.", "r²SCAN": -5.66, "r²SCAN+rVV10": -6.09, "PBEsol": -5.56, "HSE06": -5.46}, {"member": "amorphous La₂Si₂O₇", "note": "Its charge is +2. r²SCAN's cells give -7.20 and -5.84. Some have doubts on their site or state.", "r²SCAN": -6.52, "r²SCAN+rVV10": -6.95, "PBEsol": -6.31, "HSE06": -6.04}, {"member": "amorphous MgAl₂O₄", "r²SCAN": -5.22, "r²SCAN+rVV10": -5.64, "HSE06": -5.26}, {"member": "amorphous MgSiO₃", "r²SCAN": -6.6, "r²SCAN+rVV10": -6.98, "PBEsol": -6.53, "HSE06": -6.68}, {"member": "amorphous Na₂Si₂O₅", "note": "Its charge is +2. r²SCAN's cells give -6.02 and -6.13.", "r²SCAN": -6.08, "r²SCAN+rVV10": -6.45, "HSE06": -6.13}, {"member": "amorphous Nb₂O₅", "note": "Its charge is +2. r²SCAN's cells give -9.12 and -8.92.", "r²SCAN": -9.02, "r²SCAN+rVV10": -9.35, "PBEsol": -8.51, "HSE06": -8.78}, {"member": "amorphous Sc₂O₃", "note": "Its charge is +2. r²SCAN's cells give -5.94 and -6.16. Some have doubts on their site or state.", "r²SCAN": -6.05, "r²SCAN+rVV10": -6.41, "PBEsol": -5.88, "HSE06": -5.61}, {"member": "amorphous SiBCN with 8% H", "note": "Its charge is 0. r²SCAN's cells give -5.76, -5.98 and -5.40. No lower charge than the stablest was tried. Some have doubts on their site or state.", "r²SCAN": -5.71, "r²SCAN+rVV10": -5.99, "PBEsol": -5.46, "HSE06": -5.21}, {"member": "amorphous SiOCN with 11% H", "note": "Its charge is 0 in r²SCAN, r²SCAN+rVV10, PBEsol and HSE06; +2 in DD-PBE0. r²SCAN's cells give -4.82, -3.63 and -3.90. No lower charge than the stablest was tried.", "r²SCAN": -4.12, "r²SCAN+rVV10": -4.41, "PBEsol": -3.76, "HSE06": -3.42}, {"member": "amorphous SiO₂", "note": "Its charge is +2. r²SCAN's cells give -4.06, -4.12, -3.88 and -4.10.", "r²SCAN": -4.04, "r²SCAN+rVV10": -4.43, "PBEsol": -3.91, "HSE06": -4.09}, {"member": "amorphous SiO₂ of low density", "note": "Its charge is +2. r²SCAN's cells give -3.78 and -3.74.", "r²SCAN": -3.76, "r²SCAN+rVV10": -4.12, "PBEsol": -3.66, "HSE06": -3.9}, {"member": "amorphous SiO₂ of ordinary density, built by bond switching", "r²SCAN": -4.02, "r²SCAN+rVV10": -4.41, "PBEsol": -3.89, "HSE06": -4.08}, {"member": "amorphous SiOₓ with x = 1.5", "note": "Its charge is +1 in r²SCAN, r²SCAN+rVV10 and PBEsol; +2 in HSE06 and DD-PBE0. r²SCAN's cells give -2.72 and -2.37. Some have doubts on their site or state.", "r²SCAN": -2.54, "r²SCAN+rVV10": -2.87}, {"member": "amorphous SiOₓ with x = 1.75", "note": "Its charge is 0 in r²SCAN, r²SCAN+rVV10 and PBEsol; +2 in HSE06 and DD-PBE0. r²SCAN's cells give -3.01 and -2.62. No lower charge than the stablest was tried.", "r²SCAN": -2.81, "r²SCAN+rVV10": -3.12, "PBEsol": -2.8, "HSE06": -2.29}, {"member": "amorphous Si₂N₂O", "note": "Its charge is 0. r²SCAN's cells give -3.65, -5.29 and -4.81. No lower charge than the stablest was tried. Some have doubts on their site or state.", "r²SCAN": -4.59, "r²SCAN+rVV10": -4.94, "PBEsol": -4.56, "HSE06": -3.98}, {"member": "amorphous Si₃N₄", "note": "Its charge is 0. r²SCAN's cells give -3.88, -3.53, -4.56 and -4.61. No lower charge than the stablest was tried. Some have doubts on their site or state.", "r²SCAN": -4.15, "r²SCAN+rVV10": -4.48, "PBEsol": -4.12, "HSE06": -3.67}, {"member": "amorphous Si₄O₅N₂", "note": "Its charge is 0 in r²SCAN, r²SCAN+rVV10, PBEsol and HSE06; +2 in DD-PBE0. r²SCAN's cells give -4.14 and -4.53. No lower charge than the stablest was tried.", "r²SCAN": -4.34, "r²SCAN+rVV10": -4.65, "PBEsol": -4.27, "HSE06": -3.75}, {"member": "amorphous SnO₂", "r²SCAN": -9.38, "r²SCAN+rVV10": -9.76, "PBEsol": -9.3, "HSE06": -9.53}, {"member": "amorphous SrTiO₃", "note": "Its charge is +2. r²SCAN's cells give -6.57 and -5.80.", "r²SCAN": -6.19, "r²SCAN+rVV10": -6.51, "PBEsol": -5.9, "HSE06": -5.79}, {"member": "amorphous Ta₂O₅", "note": "Its charge is +2. r²SCAN's cells give -8.21, -8.33 and -8.04.", "r²SCAN": -8.19, "r²SCAN+rVV10": -8.54, "PBEsol": -7.82, "HSE06": -7.97}, {"member": "amorphous Ta₃N₅", "note": "Its charge is +2. r²SCAN's cells give -7.22 and -7.05.", "r²SCAN": -7.14, "r²SCAN+rVV10": -7.55, "PBEsol": -7.14, "HSE06": -6.93}, {"member": "amorphous TeO₂", "note": "Its charge is +2. r²SCAN's cells give -6.97 and -7.34.", "r²SCAN": -7.16, "r²SCAN+rVV10": -7.49, "PBEsol": -7.4, "HSE06": -6.93}, {"member": "amorphous TiO₂", "note": "Its charge is +2. r²SCAN's cells give -9.07, -9.13 and -9.67.", "r²SCAN": -9.29, "r²SCAN+rVV10": -9.63, "PBEsol": -8.94, "HSE06": -8.98}, {"member": "amorphous TiSi₂O₆", "note": "Some have doubts on their site or state.", "r²SCAN": -7.34, "r²SCAN+rVV10": -7.62, "PBEsol": -6.89, "HSE06": -6.98}, {"member": "amorphous WO₃", "note": "Its charge is +2. r²SCAN's cells give -10.39 and -10.49. Some have doubts on their site or state.", "r²SCAN": -10.44, "r²SCAN+rVV10": -10.54, "PBEsol": -9.92, "HSE06": -10.5}, {"member": "amorphous Y₂O₃", "note": "Some have doubts on their site or state. Cell 1 partly crystallised and is left out, though other metals' means in this film may include it.", "r²SCAN+rVV10": -5.34, "PBEsol": -5.21, "HSE06": -4.99}, {"member": "amorphous Y₂Si₂O₇", "note": "Its charge is +2. r²SCAN's cells give -6.48 and -7.15. Some have doubts on their site or state.", "r²SCAN": -6.82, "PBEsol": -6.63, "HSE06": -6.79}, {"member": "amorphous ZnSnO₃", "r²SCAN": -8.33, "r²SCAN+rVV10": -8.71, "PBEsol": -8.42, "HSE06": -8.32}, {"member": "amorphous Zn₂SiO₄", "r²SCAN": -8.06, "r²SCAN+rVV10": -8.45, "PBEsol": -8.04, "HSE06": -7.98}, {"member": "amorphous ZrO₂", "note": "Its charge is +2. r²SCAN's cells give -6.28, -7.59 and -6.80.", "r²SCAN": -6.89, "r²SCAN+rVV10": -7.27, "PBEsol": -6.74, "HSE06": -6.69}, {"member": "amorphous ZrSiO₄", "note": "Its charge is +2. r²SCAN's cells give -7.09 and -7.29.", "r²SCAN": -7.19, "r²SCAN+rVV10": -7.53, "PBEsol": -6.96, "HSE06": -6.97}, {"member": "amorphous Zr₂Al₂O₇", "r²SCAN": -6.02, "r²SCAN+rVV10": -6.39, "PBEsol": -6.08, "HSE06": -5.95}, {"member": "amorphous silicon oxycarbide with 9% C and no H", "note": "Its charge is +2. r²SCAN's cells give -4.30, -3.73 and -4.24.", "r²SCAN": -4.09, "r²SCAN+rVV10": -4.43, "PBEsol": -4.09, "HSE06": -3.89}, {"member": "amorphous sp²-bonded BN", "note": "Its charge is 0. r²SCAN's cells give -4.91, -4.91 and -4.69. No lower charge than the stablest was tried. Some have doubts on their site or state.", "r²SCAN": -4.84, "r²SCAN+rVV10": -5.15, "PBEsol": -4.94, "HSE06": -4.41}, {"member": "borophosphosilicate glass with three B and two P to 14 Si", "note": "Its charge is +2. r²SCAN's cells give -5.20 and -4.94.", "r²SCAN": -5.07, "r²SCAN+rVV10": -5.45, "PBEsol": -4.86, "HSE06": -5.14}, {"member": "borosilicate glass with four B to 15 Si", "note": "Its charge is +2. r²SCAN's cells give -3.44 and -4.00.", "r²SCAN": -3.72, "r²SCAN+rVV10": -4.09, "PBEsol": -3.54, "HSE06": -3.82}, {"member": "densified amorphous SiO₂", "note": "Its charge is +2. r²SCAN's cells give -4.46 and -4.63.", "r²SCAN": -4.54, "r²SCAN+rVV10": -4.94, "PBEsol": -4.48, "HSE06": -4.52}, {"member": "fluorosilicate glass (SiOF) with 7% F", "note": "Its charge is +2. r²SCAN's cells give -4.08, -4.12 and -3.97.", "r²SCAN": -4.06, "r²SCAN+rVV10": -4.42, "PBEsol": -3.87, "HSE06": -4.13}, {"member": "hydrogenated amorphous carbon (a-C:H) with 36% H", "note": "Its charge is 0. r²SCAN's cells give -2.12 and -1.84. No lower charge than the stablest was tried. Some have doubts on their site or state.", "r²SCAN": -1.98, "r²SCAN+rVV10": -2.31, "PBEsol": -1.97, "HSE06": -1.21}, {"member": "hydrogenated amorphous silicon carbide (SiC:H) with 42% H", "note": "Its charge is 0. r²SCAN's cells give -1.82, -2.25 and -2.52. No lower charge than the stablest was tried. Some have doubts on their site or state.", "r²SCAN": -2.2, "r²SCAN+rVV10": -2.49, "PBEsol": -2.06, "HSE06": -1.57}, {"member": "hydrogenated amorphous silicon carbonitride (SiCN:H) with 21% H", "note": "Its charge is 0. r²SCAN's cells give -5.73 and -5.50. No lower charge than the stablest was tried. Some have doubts on their site or state.", "r²SCAN": -5.62, "r²SCAN+rVV10": -5.84, "PBEsol": -4.94, "HSE06": -5.08}, {"member": "hydrogenated amorphous silicon carbonitride (SiCN:H) with 39% H", "note": "Its charge is 0. r²SCAN's cells give -2.64, -2.88, -2.76 and -3.06. No lower charge than the stablest was tried.", "r²SCAN": -2.84, "r²SCAN+rVV10": -3.11, "PBEsol": -2.69, "HSE06": -2.3}, {"member": "hydrogenated amorphous silicon nitride (SiN:H) with 20% H", "note": "Its charge is 0. r²SCAN's cells give -4.60, -4.07, -4.73 and -4.52. No lower charge than the stablest was tried. Some have doubts on their site or state.", "r²SCAN": -4.48, "r²SCAN+rVV10": -4.81, "PBEsol": -4.25, "HSE06": -3.78}, {"member": "hydrogenated amorphous silicon, with 10% H", "note": "Its charge is 0. r²SCAN's cells give -4.01, -3.04 and -4.20. No lower charge than the stablest was tried. Some have doubts on their site or state.", "r²SCAN": -3.75, "r²SCAN+rVV10": -4.06, "PBEsol": -3.76, "HSE06": -3.22}, {"member": "organosilicate glass (SiCOH) with CH₂ as a quarter of its bridges", "note": "Its charge is +2. r²SCAN's cells give -2.97, -2.28 and -3.11.", "r²SCAN": -2.79, "r²SCAN+rVV10": -3.2, "PBEsol": -2.76, "HSE06": -2.72}, {"member": "organosilicate glass (SiCOH) with one methyl group to each Si", "r²SCAN": -2.81, "r²SCAN+rVV10": -3.21, "PBEsol": -2.78, "HSE06": -2.74}, {"member": "organosilicate glass (SiCOH) with one methyl group to three Si", "note": "Its charge is +2. r²SCAN's cells give -3.36, -3.63 and -3.30.", "r²SCAN": -3.43, "r²SCAN+rVV10": -3.82, "PBEsol": -3.34, "HSE06": -3.46}, {"member": "phosphosilicate glass with one P to eight Si", "note": "No lower charge than the stablest was tried.", "r²SCAN": -5.06, "r²SCAN+rVV10": -5.36, "PBEsol": -4.9, "HSE06": -4.86}, {"member": "silicon-rich hydrogenated amorphous silicon nitride (SiN:H) with 13% H", "note": "Its charge is 0. r²SCAN's cells give -3.20 and -3.25. No lower charge than the stablest was tried.", "r²SCAN": -3.22, "r²SCAN+rVV10": -3.54, "PBEsol": -3.21, "HSE06": -2.66}]}]}